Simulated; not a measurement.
{"material": "I4/mcm CuAl₂(110) on Pnnm RuP₂(101)", "family": "metals on semiconductors and insulators", "design": {"substrate": "RuP2", "film": "CuAl2", "fit": 1}, "method": "One abrupt interface between two stoichiometric slabs in vacuum, at 0 K, with the film strained to the substrate. Indices are on the axes of each space group's standard setting. Each crystal was relaxed beforehand in r²SCAN+rVV10 in VASP. The learned potential PET-MAD ranked its faces and endings, and with D3 chose the arrangement, and but for magnetic metals and some other magnets set the film's thinning and inner displacements and each slab's far face, which DFT holds as they are. r²SCAN+rVV10 in our DFT code (PAW, 480 eV, dipole correction) relaxed up to 6 Å on each side of the interface, and the same atoms of each slab alone, for up to three pairs of endings. The values are those of the pair with the highest work of separation less the cost of its two cuts, which is the potential's less what the bare slabs gain in DFT. Band edges are those of the unstrained bulk crystals in HSE06, plus any spin–orbit shift from r²SCAN in VASP, lined up by the atoms' potentials in each slab's middle, and followed to the interface along any field there.", "check_against_measurements": {"summary": "The barriers were compared with published measurements on 249 pairs, whatever face was measured and with a pair's two barriers related by its measured gap, and were 0.45 eV off for electrons and 0.53 for holes (root mean square), with the largest misses on wide gaps. Their differences between two substrates under one metal beat predicting none, though for electrons only narrowly without the gaps of over 5 eV, but those between two metals on one substrate didn't: they were 0.44 eV off against 0.38, though 70% of those measured at 0.2 eV or more had the right sign. The works were compared with those of 62 pairs, mostly from liquid drops on ceramics or glass and then raised by 28% (the median by which the solid metals' calculated surface energies exceed their liquids' measured surface tensions), and were 0.76 J/m² too high on average, most of all on nitrides, SiC and diamond, and their differences were worse than predicting none (1.04 against 0.54 J/m²). The dipole is unchecked. Where two metals' barriers were calculated to differ by 0.65 eV or more, the measured difference was typically a third of that, so a ranking of metals is the calculation's, and may not hold in real contacts. The 25 electron barriers that were calculated at 0.6 eV or less, with 1.5 eV or more for holes, were 0.5 eV too low on average. About a fifth of the library was added after this comparison: most of its magnets, ordered alloys and semimetals, every crystal of over 24 atoms, and those with Pr, Nd or a noble gas. Eleven electron barriers with those metals, seven of them Cr's, were then 0.77 eV off, or 0.43 without Cr on BN, which was 2.2 eV too low. Three more were stopped unfinished.", "properties": {"electron barrier": {"bar": "missed, with an error in a change of substrate of 0.63 eV, against a bar of 0.40 and 1.31 for predicting no change", "least_change_taken_as_resolved": "0.65 eV"}, "hole barrier": {"bar": "missed, with an error in a change of substrate of 0.80 eV, against a bar of 0.40 and 1.71 for predicting no change", "least_change_taken_as_resolved": "0.8 eV"}}, "failed": {"a barrier's change between two metals on one substrate": "an error of 0.44 eV, against a bar of 0.40 and 0.38 for predicting no change", "work of separation": "an error in a change of 1.04 J/m², against a bar of 0.45 and 0.54 for predicting no change"}}, "known_limit": "Against measurements of liquid metals on crystals with a gap, this method's works of separation did worse than predicting no change. They are those of ideal, clean faces, and can be many times the measured ones, above all on diamond, SiC and nitrides.", "warnings": ["Nothing tests how far the two crystals would react in time, or whether this interface could be grown. Other faces, endings or oxygen contents can give very different values."], "caution": "Some of these results are doubtful; see the notes after them.", "substrate": {"formula": "RuP2", "space_group": "Pnnm", "lattice_lengths_A": [5.105, 5.891, 2.889], "face": "(101)", "cells_in_the_ending": 1, "outer_planes_before_relaxing": "P₂, Ru₂ at 0.4 Å, P₂ at 0.8 Å, P₂ at 2.5 Å", "on_the_relaxed_bare_face": "each element's outermost atom lies at a depth of 0.0 Å for P and 0.4 Å for Ru", "hse06_gap_eV": 1.05, "r2scan_rvv10_gap_without_spin_orbit_coupling_eV": 0.61, "spin_orbit_coupling_included": true, "bare_ionisation_energy_eV": 5.54, "bare_electron_affinity_eV": 4.49}, "film": {"formula": "CuAl2", "space_group": "I4/mcm", "lattice_lengths_A": [5.99, 5.99, 4.791], "face": "(110)", "cells_in_the_ending": 1, "outer_planes_before_relaxing": "Al₂, Al at 1.3 Å, Cu₂ at 2.1 Å, Al at 2.9 Å", "on_the_relaxed_bare_face": "each element's outermost atom lies at a depth of 0.0 Å for Al and 2.1 Å for Cu", "note": "The lattice lengths are the unstrained crystal's, and the bare levels the strained film's.", "bare_work_function_eV": 4.54}, "fit": "5 cells of CuAl₂(110) on 3 of RuP₂(101), with [1-1-3] along [11-1], in 103.7 Å² and 252 atoms; the film is strained by +2.7% and −0.5% in the plane and −0.8% along its normal", "values": {"electron_barrier_eV": 0.37, "hole_barrier_eV": 0.67, "work_of_separation_J_per_m2": 2.84, "shortest_distance_across_A": 2.31, "interface_dipole_eV": -0.33}, "standard_errors": {}, "definitions": {"electron_barrier_eV": "The substrate's conduction edge less the Fermi level.", "hole_barrier_eV": "The Fermi level less the substrate's valence edge.", "work_of_separation_J_per_m2": "The energy to part the interface into two relaxed slabs, with the film still strained.", "shortest_distance_across_A": "The shortest distance between an atom of the substrate and one of the film.", "interface_dipole_eV": "How far joining raises the film's levels against the substrate's, from where a common vacuum level puts them."}, "search": ["the learned potential PET-MAD, with D3's dispersion, relaxed 32 placings of 2 pairs of endings, and has a work of separation of 2.87 J/m² for this one", "RuP₂ ends, before relaxing and in one cell of its face, in P₂, Ru₂ at 0.4 Å, P₂ at 0.8 Å, P₂ at 2.5 Å", "CuAl₂ ends, before relaxing and in one cell of its face, in Al₂, Al at 1.3 Å, Cu₂ at 2.1 Å, Al at 2.9 Å"], "other_endings": ["in the same DFT with CuAl₂ ending in Al, Cu₂ at 0.8 Å, Al at 1.5 Å, Al₂ at 2.9 Å, which ranks 0.42 J/m² behind: electron barrier 0.35 eV, hole barrier 0.70 eV, dipole −0.40 eV and work of separation 2.41 J/m², with a bare work function of 4.45 eV for CuAl₂ and Cu–P nearest across (its joined cell's furthest atom, of Al, moved 0.46 Å; less sure, for a field in a slab and states deep in a bare slab's gap)"], "bonding": "shortest distance across 2.31 Å (Al–P, the film's atom first); contacts within 1.17 times their covalent radii and 0.7 Å of both atoms' shortest: Al–P 12.5 per nm² at 2.31–2.65 Å, Al–Ru 10.6 per nm² at 2.41–2.77 Å", "structure": {"cell_A": [[5.865, 5.891, 0.0], [-11.731, 5.891, 0.0], [0.0, 0.0, 48.0]], "symbols": "P P Ru Ru P P P P Ru Ru P P P P Ru Ru P P P P Ru Ru P P P P Ru Ru P P P P Ru Ru P P P P Ru Ru P P P P Ru Ru P P P P Ru Ru P P P P Ru Ru P P P P Ru Ru P P P P Ru Ru P P P P Ru Ru P P P P Ru Ru P P P P Ru Ru P P P P Ru Ru P P P P Ru Ru P P P P Ru Ru P P P P Ru Ru P P P P Ru Ru P P P P Ru Ru P P P P Ru Ru P P P P Ru Ru P P P P Ru Ru P P P P Ru Ru P P P P Ru Ru P P P P Ru Ru P P Al Cu Cu Al Al Al Al Cu Cu Al Al Al Al Cu Cu Al Al Al Al Cu Cu Al Al Al Al Cu Cu Al Al Al Al Cu Cu Al Al Al Al Cu Cu Al Al Al Al Cu Cu Al Al Al Al Cu Cu Al Al Al Al Cu Cu Al Al Al Al Cu Cu Al Al Al Al Cu Cu Al Al Al Al Cu Cu Al Al Al Al Cu Cu Al Al Al Al Cu Cu Al Al Al", "substrate_atoms": 162, "positions_from_the_learned_potential_A": [[-6.91, 3.72, 7.35], [-9.84, 5.12, 7.35], [-0.27, 5.83, 7.76], [-3.2, 8.9, 7.76], [-5.4, 8.08, 7.87], [-2.46, 6.65, 7.86], [-2.48, 9.57, 9.76], [-5.41, 11.05, 9.76], [-1.76, 5.9, 10.18], [-4.69, 8.83, 10.18], [-1.02, 8.09, 10.56], [-3.95, 6.64, 10.56], [-3.91, 9.58, 12.25], [-6.85, 5.15, 12.25], [-3.19, 5.89, 12.66], [-0.26, 8.84, 12.66], [-2.47, 8.09, 13.07], [-5.41, 6.64, 13.07], [-5.34, 9.58, 14.77], [-8.27, 5.15, 14.77], [-4.62, 5.89, 15.18], [-1.68, 8.84, 15.18], [-3.9, 8.09, 15.58], [-0.96, 6.64, 15.58], [-6.76, 3.69, 17.28], [-9.69, 5.15, 17.28], [-0.17, 5.89, 17.69], [-3.11, 8.84, 17.69], [-5.32, 8.09, 18.1], [-2.39, 6.64, 18.1], [-2.32, 9.58, 19.8], [-5.25, 11.04, 19.8], [-1.6, 5.89, 20.2], [-4.53, 8.84, 20.2], [-0.88, 8.09, 20.61], [-3.81, 6.64, 20.61], [-3.74, 9.58, 22.31], [-6.67, 5.15, 22.31], [-3.02, 5.89, 22.72], [-0.09, 8.84, 22.72], [-2.3, 8.09, 23.13], [-5.23, 6.64, 23.13], [-5.16, 9.57, 24.82], [-8.07, 5.15, 24.81], [-4.43, 5.89, 25.22], [-1.5, 8.84, 25.23], [-3.71, 8.11, 25.66], [-0.78, 6.62, 25.64], [-6.62, 3.72, 27.43], [-9.56, 5.12, 27.26], [-5.86, 5.92, 27.73], [-2.95, 8.85, 27.73], [-5.17, 8.14, 28.34], [-2.2, 6.57, 28.13], [-6.91, 9.61, 7.35], [1.89, 5.12, 7.35], [-6.13, 5.83, 7.76], [2.66, 3.01, 7.76], [0.47, 2.19, 7.87], [-8.33, 6.65, 7.86], [3.39, 3.68, 9.76], [0.46, 5.16, 9.76], [-7.62, 5.9, 10.18], [1.17, 2.94, 10.18], [-6.89, 8.09, 10.56], [-9.82, 6.64, 10.56], [1.95, 3.69, 12.25], [4.88, 5.15, 12.25], [-9.06, 5.89, 12.66], [-6.13, 8.84, 12.66], [-8.34, 8.09, 13.07], [0.46, 0.74, 13.07], [0.53, 3.69, 14.77], [3.46, 5.15, 14.77], [-10.48, 5.89, 15.18], [-7.55, 8.84, 15.18], [1.97, 2.2, 15.58], [-6.83, 6.64, 15.58], [-6.76, 9.58, 17.28], [2.04, 5.15, 17.28], [-6.04, 5.89, 17.69], [2.76, 2.95, 17.69], [0.55, 2.2, 18.1], [-8.25, 6.64, 18.1], [3.55, 3.69, 19.8], [0.62, 5.15, 19.8], [-7.46, 5.89, 20.2], [1.34, 2.95, 20.2], [-6.74, 8.09, 20.61], [-9.67, 6.64, 20.61], [2.13, 3.69, 22.31], [5.06, 5.15, 22.31], [-8.89, 5.89, 22.72], [-5.95, 8.84, 22.72], [-8.16, 8.09, 23.13], [0.63, 0.74, 23.13], [0.71, 3.69, 24.79], [3.65, 5.14, 24.81], [-10.3, 5.89, 25.19], [-7.36, 8.84, 25.24], [2.15, 2.21, 25.59], [-6.63, 6.63, 25.65], [-6.63, 9.59, 27.45], [2.22, 5.15, 27.34], [-0.0, 0.02, 27.65], [2.87, 2.95, 27.68], [0.68, 2.21, 28.05], [-8.13, 6.63, 28.03], [-1.04, 3.72, 7.35], [-3.98, 5.12, 7.35], [5.6, 5.83, 7.76], [-3.2, 3.01, 7.76], [0.47, 8.08, 7.87], [3.4, 6.65, 7.86], [-2.48, 3.68, 9.76], [-5.41, 5.16, 9.76], [4.11, 5.9, 10.18], [-4.69, 2.94, 10.18], [-1.02, 2.2, 10.56], [1.91, 6.64, 10.56], [-3.91, 3.69, 12.25], [-0.98, 5.15, 12.25], [2.67, 5.89, 12.66], [-0.26, 2.95, 12.66], [-2.47, 2.2, 13.07], [0.46, 6.64, 13.07], [-5.34, 3.69, 14.77], [-2.4, 5.15, 14.77], [1.25, 5.89, 15.18], [-1.68, 2.95, 15.18], [-3.9, 2.2, 15.58], [-0.96, 0.74, 15.58], [-0.89, 3.69, 17.28], [-3.83, 5.15, 17.28], [5.69, 5.89, 17.69], [-3.11, 2.95, 17.69], [0.55, 8.09, 18.1], [3.48, 6.64, 18.1], [-2.32, 3.69, 19.8], [-5.25, 5.15, 19.8], [4.27, 5.89, 20.2], [-4.53, 2.95, 20.2], [-0.88, 2.2, 20.61], [2.06, 6.64, 20.61], [-3.74, 3.69, 22.31], [-0.81, 5.15, 22.31], [2.85, 5.89, 22.72], [-0.09, 2.95, 22.72], [-2.3, 2.2, 23.13], [0.63, 6.64, 23.13], [-5.16, 3.69, 24.82], [-2.23, 5.15, 24.8], [1.44, 5.89, 25.22], [-1.51, 2.94, 25.19], [-3.71, 2.21, 25.63], [-0.79, 0.72, 25.62], [-0.74, 3.7, 27.26], [-3.67, 5.1, 27.35], [0.01, 5.86, 27.68], [-2.92, 2.89, 27.69], [0.73, 8.11, 28.07], [3.64, 6.55, 28.33], [-0.59, 0.8, 40.65], [-0.0, 3.15, 40.22], [-2.35, 2.56, 40.26], [-9.98, 7.28, 39.55], [-1.01, 2.11, 38.15], [-6.05, 11.26, 38.15], [-9.97, 7.27, 36.81], [-2.35, 2.56, 36.08], [-0.0, 3.15, 36.09], [-0.59, 0.79, 35.33], [1.34, 2.71, 33.98], [-9.58, 5.97, 34.0], [-0.69, 0.8, 32.63], [-0.02, 3.19, 31.78], [-2.35, 2.54, 31.9], [-9.97, 7.26, 31.52], [-1.24, 2.77, 29.64], [-6.15, 11.45, 30.01], [-4.11, 4.33, 40.65], [-3.52, 6.68, 40.22], [-5.87, 6.1, 40.26], [-1.76, 4.92, 39.55], [-4.53, 5.65, 38.15], [-3.7, 3.01, 38.15], [-1.76, 4.92, 36.81], [-5.87, 6.1, 36.08], [-3.52, 6.68, 36.09], [-4.11, 4.33, 35.33], [-2.19, 6.24, 34.01], [-1.36, 3.62, 33.99], [-4.1, 4.32, 32.68], [-3.57, 6.76, 31.9], [-5.83, 6.09, 32.07], [-1.82, 4.96, 31.4], [-4.31, 5.7, 29.8], [-3.94, 3.15, 29.99], [-7.63, 7.87, 40.65], [-7.04, 10.22, 40.22], [2.34, 3.74, 40.26], [-5.28, 8.45, 39.55], [-8.04, 9.18, 38.15], [-7.22, 6.55, 38.15], [-5.28, 8.45, 36.81], [2.34, 3.74, 36.08], [-7.04, 10.22, 36.09], [-7.63, 7.86, 35.33], [-5.71, 9.81, 33.97], [-4.9, 7.23, 34.05], [-7.55, 7.86, 32.62], [-7.07, 10.22, 31.84], [2.3, 3.78, 31.8], [-5.32, 8.44, 30.87], [-7.95, 8.88, 29.96], [-6.95, 6.26, 30.0], [0.58, 5.51, 40.65], [1.17, 7.86, 40.22], [-1.18, 7.28, 40.26], [2.93, 6.1, 39.55], [0.17, 6.83, 38.15], [0.99, 4.19, 38.15], [2.93, 6.1, 36.81], [-1.18, 7.27, 36.08], [1.17, 7.86, 36.09], [0.58, 5.51, 35.33], [2.57, 7.35, 34.03], [3.31, 4.76, 33.97], [0.64, 5.48, 32.68], [1.23, 7.77, 31.94], [-1.18, 7.29, 31.95], [2.96, 6.13, 30.87], [0.12, 6.7, 30.0], [1.23, 4.1, 29.53], [-2.94, 9.04, 40.65], [-8.22, 5.51, 40.22], [-4.7, 10.81, 40.26], [-6.46, 3.74, 39.55], [-3.35, 10.36, 38.15], [-2.53, 7.73, 38.15], [-6.45, 3.74, 36.81], [-4.7, 10.81, 36.08], [-8.22, 5.51, 36.09], [-2.94, 9.04, 35.33], [-6.86, 4.99, 34.05], [-0.16, 8.29, 34.02], [-3.03, 9.04, 32.7], [-8.2, 5.43, 31.92], [-4.69, 10.75, 31.82], [-6.41, 3.73, 31.39], [-9.26, 4.77, 29.66], [-2.54, 7.98, 30.04]], "relaxed_positions_A": [[-6.91, 3.72, 7.35], [-9.84, 5.12, 7.35], [-0.27, 5.83, 7.76], [-3.2, 8.9, 7.76], [-5.4, 8.08, 7.87], [-2.46, 6.65, 7.86], [-2.48, 9.57, 9.76], [-5.41, 11.05, 9.76], [-1.76, 5.9, 10.18], [-4.69, 8.83, 10.18], [-1.02, 8.09, 10.56], [-3.95, 6.64, 10.56], [-3.91, 9.58, 12.25], [-6.85, 5.15, 12.25], [-3.19, 5.89, 12.66], [-0.26, 8.84, 12.66], [-2.47, 8.09, 13.07], [-5.41, 6.64, 13.07], [-5.34, 9.58, 14.77], [-8.27, 5.15, 14.77], [-4.62, 5.89, 15.18], [-1.68, 8.84, 15.18], [-3.9, 8.09, 15.58], [-0.96, 6.64, 15.58], [-6.76, 3.69, 17.28], [-9.69, 5.15, 17.28], [-0.17, 5.89, 17.69], [-3.11, 8.84, 17.69], [-5.32, 8.09, 18.1], [-2.39, 6.64, 18.1], [-2.32, 9.58, 19.8], [-5.25, 11.04, 19.8], [-1.6, 5.89, 20.2], [-4.53, 8.84, 20.2], [-0.88, 8.09, 20.61], [-3.81, 6.64, 20.61], [-3.74, 9.58, 22.31], [-6.67, 5.15, 22.31], [-3.02, 5.89, 22.72], [-0.09, 8.84, 22.72], [-2.3, 8.09, 23.13], [-5.23, 6.64, 23.13], [-5.16, 9.57, 24.83], [-8.09, 5.15, 24.81], [-4.44, 5.89, 25.24], [-1.5, 8.84, 25.25], [-3.72, 8.09, 25.67], [-0.78, 6.64, 25.64], [-6.64, 3.73, 27.43], [-9.59, 5.1, 27.29], [-5.87, 5.91, 27.75], [-2.95, 8.85, 27.76], [-5.19, 8.15, 28.35], [-2.23, 6.54, 28.18], [-6.91, 9.61, 7.35], [1.89, 5.12, 7.35], [-6.13, 5.83, 7.76], [2.66, 3.01, 7.76], [0.47, 2.19, 7.87], [-8.33, 6.65, 7.86], [3.39, 3.68, 9.76], [0.46, 5.16, 9.76], [-7.62, 5.9, 10.18], [1.17, 2.94, 10.18], [-6.89, 8.09, 10.56], [-9.82, 6.64, 10.56], [1.95, 3.69, 12.25], [4.88, 5.15, 12.25], [-9.06, 5.89, 12.66], [-6.13, 8.84, 12.66], [-8.34, 8.09, 13.07], [0.46, 0.74, 13.07], [0.53, 3.69, 14.77], [3.46, 5.15, 14.77], [-10.48, 5.89, 15.18], [-7.55, 8.84, 15.18], [1.97, 2.2, 15.58], [-6.83, 6.64, 15.58], [-6.76, 9.58, 17.28], [2.04, 5.15, 17.28], [-6.04, 5.89, 17.69], [2.76, 2.95, 17.69], [0.55, 2.2, 18.1], [-8.25, 6.64, 18.1], [3.55, 3.69, 19.8], [0.62, 5.15, 19.8], [-7.46, 5.89, 20.2], [1.34, 2.95, 20.2], [-6.74, 8.09, 20.61], [-9.67, 6.64, 20.61], [2.13, 3.69, 22.31], [5.06, 5.15, 22.31], [-8.89, 5.89, 22.72], [-5.95, 8.84, 22.72], [-8.16, 8.09, 23.13], [0.63, 0.74, 23.13], [0.7, 3.7, 24.8], [3.64, 5.14, 24.81], [-10.31, 5.89, 25.21], [-7.37, 8.84, 25.25], [2.15, 2.2, 25.59], [-6.64, 6.65, 25.65], [-6.65, 9.6, 27.44], [2.19, 5.14, 27.32], [-0.01, 0.01, 27.71], [2.87, 2.96, 27.71], [0.66, 2.22, 28.05], [-8.15, 6.62, 28.05], [-1.04, 3.72, 7.35], [-3.98, 5.12, 7.35], [5.6, 5.83, 7.76], [-3.2, 3.01, 7.76], [0.47, 8.08, 7.87], [3.4, 6.65, 7.86], [-2.48, 3.68, 9.76], [-5.41, 5.16, 9.76], [4.11, 5.9, 10.18], [-4.69, 2.94, 10.18], [-1.02, 2.2, 10.56], [1.91, 6.64, 10.56], [-3.91, 3.69, 12.25], [-0.98, 5.15, 12.25], [2.67, 5.89, 12.66], [-0.26, 2.95, 12.66], [-2.47, 2.2, 13.07], [0.46, 6.64, 13.07], [-5.34, 3.69, 14.77], [-2.4, 5.15, 14.77], [1.25, 5.89, 15.18], [-1.68, 2.95, 15.18], [-3.9, 2.2, 15.58], [-0.96, 0.74, 15.58], [-0.89, 3.69, 17.28], [-3.83, 5.15, 17.28], [5.69, 5.89, 17.69], [-3.11, 2.95, 17.69], [0.55, 8.09, 18.1], [3.48, 6.64, 18.1], [-2.32, 3.69, 19.8], [-5.25, 5.15, 19.8], [4.27, 5.89, 20.2], [-4.53, 2.95, 20.2], [-0.88, 2.2, 20.61], [2.06, 6.64, 20.61], [-3.74, 3.69, 22.31], [-0.81, 5.15, 22.31], [2.85, 5.89, 22.72], [-0.09, 2.95, 22.72], [-2.3, 2.2, 23.13], [0.63, 6.64, 23.13], [-5.17, 3.69, 24.84], [-2.23, 5.15, 24.81], [1.43, 5.89, 25.24], [-1.51, 2.94, 25.2], [-3.7, 2.19, 25.63], [-0.8, 0.74, 25.63], [-0.76, 3.72, 27.28], [-3.7, 5.08, 27.35], [0.01, 5.86, 27.72], [-2.91, 2.9, 27.72], [0.72, 8.12, 28.11], [3.6, 6.53, 28.36], [-0.57, 0.8, 40.71], [0.02, 3.15, 40.28], [-2.33, 2.57, 40.32], [-9.95, 7.28, 39.61], [-0.98, 2.12, 38.21], [-6.03, 11.27, 38.21], [-9.95, 7.28, 36.87], [-2.33, 2.56, 36.14], [0.02, 3.15, 36.15], [-0.57, 0.8, 35.39], [1.35, 2.74, 34.01], [-9.56, 5.96, 34.04], [-0.67, 0.81, 32.67], [-0.01, 3.2, 31.76], [-2.33, 2.55, 31.94], [-9.95, 7.27, 31.54], [-1.23, 2.65, 29.64], [-6.1, 11.49, 30.09], [-4.09, 4.33, 40.71], [-3.5, 6.69, 40.28], [-5.85, 6.1, 40.32], [-1.74, 4.92, 39.61], [-4.5, 5.65, 38.21], [-3.68, 3.02, 38.21], [-1.74, 4.92, 36.87], [-5.85, 6.1, 36.14], [-3.5, 6.69, 36.15], [-4.09, 4.33, 35.39], [-2.15, 6.22, 34.05], [-1.35, 3.6, 34.01], [-4.09, 4.34, 32.71], [-3.57, 6.77, 31.96], [-5.84, 6.12, 32.1], [-1.85, 4.97, 31.33], [-4.35, 5.7, 29.84], [-3.91, 3.16, 30.0], [-7.61, 7.87, 40.71], [-7.02, 10.22, 40.28], [2.36, 3.75, 40.32], [-5.26, 8.46, 39.61], [-8.02, 9.19, 38.21], [-7.2, 6.55, 38.21], [-5.26, 8.46, 36.87], [2.36, 3.74, 36.14], [-7.02, 10.22, 36.15], [-7.61, 7.87, 35.39], [-5.7, 9.8, 34.04], [-4.87, 7.21, 34.1], [-7.55, 7.88, 32.65], [-7.06, 10.24, 31.91], [2.31, 3.81, 31.86], [-5.32, 8.44, 30.86], [-7.95, 8.91, 29.99], [-6.98, 6.27, 30.01], [0.6, 5.51, 40.71], [1.19, 7.87, 40.28], [-1.16, 7.28, 40.32], [2.95, 6.1, 39.61], [0.19, 6.83, 38.21], [1.01, 4.2, 38.21], [2.95, 6.1, 36.87], [-1.16, 7.28, 36.14], [1.19, 7.87, 36.15], [0.6, 5.51, 35.39], [2.57, 7.38, 34.07], [3.33, 4.78, 34.03], [0.63, 5.48, 32.73], [1.26, 7.78, 31.99], [-1.16, 7.3, 31.98], [2.97, 6.14, 30.85], [0.15, 6.73, 30.02], [1.2, 4.12, 29.52], [-2.92, 9.05, 40.71], [-8.19, 5.51, 40.28], [-4.68, 10.82, 40.32], [-6.44, 3.75, 39.61], [-3.33, 10.37, 38.21], [-2.51, 7.73, 38.21], [-6.43, 3.74, 36.87], [-4.67, 10.81, 36.14], [-8.19, 5.51, 36.15], [-2.92, 9.04, 35.39], [-6.83, 5.01, 34.08], [-0.14, 8.3, 34.06], [-2.95, 9.04, 32.77], [-8.18, 5.44, 31.95], [-4.65, 10.72, 31.91], [-6.35, 3.75, 31.34], [-9.29, 4.7, 29.69], [-2.56, 7.96, 30.07]], "largest_force_eV_per_A": 0.066}, "notes_on_the_results": {"warnings": ["The slab of RuP₂ carries a field, by which its levels are put 0.23 eV lower at the interface than in its middle. The values are less sure for that.", "Alone, the slab of RuP₂ has states deep in its gap, as a face that isn't fully reconstructed does. Its bare levels, the dipole and the work may therefore be far from a real surface's, and so may the line-up where the crystals hardly bond."]}, "run_times": ["structure search with the learned potential PET-MAD and D3 (252 atoms): 455 s on 16 vCPUs (AMD EPYC).", "r²SCAN+rVV10 potentials and edges of a bulk crystal in our DFT code (6 atoms): 6 s on 16 vCPUs (AMD EPYC).", "HSE06 band edges of a bulk crystal in our DFT code (6 atoms): 5 s on 16 vCPUs (AMD EPYC).", "r²SCAN+rVV10 relaxation of a slab in our DFT code, 5 runs (90 to 252 atoms): 79 to 1,556 s each on 16 vCPUs (Intel Xeon).", "r²SCAN+rVV10 single point of a slab in our DFT code, 2 runs (252 atoms): 708 to 925 s each on 60 vCPUs (Intel Xeon).", "r²SCAN+rVV10 single point of a slab in our DFT code, 3 runs (90 to 162 atoms): 77 to 580 s each on 16 vCPUs (Intel Xeon)."]}